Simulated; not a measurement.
{"formula": "CaBi4Si3O13", "space_group": "P6_3", "property": "surface energy and band edges", "of": {"face": "(1 0 -1 2)", "terminations": ["O, with 2 O (out of CaO3) at 0.27 Å, O (out of BiO2) at 0.52 Å, BiO (out of BiSiO) at 0.76 Å, Si (out of SiO) at 0.94 Å, Bi (out of BiO) at 1.17 Å, Bi2O (out of CaBi2O2) at 1.37 Å, 2 O (out of 3 O) at 1.86 Å and Si2O2 at 2.15 Å beneath it as cut", "O (out of 3 O), with CaO (out of CaBi2O2) at 0.46 Å, O (out of BiO) at 0.59 Å, O (out of SiO) at 0.84 Å, Si (out of BiSiO) at 1.01 Å, BiO (out of BiO2) at 1.25 Å, CaO (out of CaO3) at 1.54 Å, Bi at 1.70 Å and Bi2O at 1.91 Å beneath it as cut"]}, "method": {"name": "r²SCAN on a slab", "program": "dft"}, "notes": ["The cut isn't flat, but goes round some atoms.", "The slab's two sides differ, so its energy and stress are their means, and any pair of numbers is in the order of the terminations.", "The slab is bare and stoichiometric. A learned potential (PET-OMat) chose its cut.", "The values leave out spin–orbit coupling.", "The remaining notes are on the crystal's structure and ground state.", "With spin–orbit coupling a gap in r²SCAN is usually too narrow, so it needn't be nearer the real one than the gap without."], "caution": "Some of these results are doubtful; see the notes after them.", "structure": {"cell": {"a": 9.638, "c": 7.073}, "sites": [["Ca", "2b", "1/3", "2/3", -0.0031], ["Bi", "2b", "1/3", "2/3", 0.4762], ["Bi", "6c", 0.0167, 0.2409, 0.7284], ["Si", "6c", 0.0259, 0.6194, 0.7608], ["O", "2a", 0, 0, 0.1712], ["O", "6c", 0.0759, 0.7428, 0.9411], ["O", "6c", 0.0928, 0.7469, 0.5828], ["O", "6c", 0.1272, 0.5265, 0.7651], ["O", "6c", 0.1649, 0.5032, 0.2512]], "relaxed_in": "r²SCAN", "starting_structure": "a guess, made by putting other elements into another crystal's structure, and relaxing or resizing it with learned potentials", "slab": {"atoms": 252, "thickness_A": 19.5, "surface_cell": {"a": 9.64, "b": 18.13, "gamma": 90.0}}}, "values": {"mean_surface_energy_J_per_m2": null, "ionisation_energy_eV": null, "electron_affinity_eV": null}, "ground_state": {"method": "r²SCAN", "program": "dft", "energy_above_hull_meV_per_atom": 9, "magnetic_order": "none"}, "notes_on_the_results": {"notes": ["As cut, the slab has an electric field inside, from a polar cut or from charge that passes between its sides, and it wasn't relaxed. Another termination of this face needn't have one. Such a field tilts a slab's levels, and makes its energy depend on its thickness. So its figures are unreliable, and none is given as a value.", "The cut breaks 6.3 Bi–O (2.26 to 2.28 Å) and 3.4 Ca–O (2.41 Å) bonds per nm², besides 6.9 Bi–O (2.70 to 2.89 Å) contacts, for the two new faces together.", "The remaining notes are on the crystal's structure and ground state.", "The ground state's band edges weren't searched for again with spin–orbit coupling, so its gap with that may be too wide.", "Without spin–orbit coupling, a wide gap in r²SCAN of an oxide of Bi is typically within about 10% of the measured edge of absorption."], "on_the_method": {"known_error": "None applies, since it gives no value."}}, "run_times": {"this_property": ["The learned potential PET-OMat, first guess at the structure, which DFT may not use (42 atoms): 17 s on 4 vCPUs (AMD EPYC).", "The learned potential PET-OMat, screening and relaxations of candidate slabs, 6 runs: from 2.1 min (at most 128 atoms, 1 face) to 14 min (at most 200 atoms, 6 faces) on 16 vCPUs, summing to 33 min.", "r²SCAN single point, 19 runs: from 28 s (42 atoms, 48 k-points) to 27 min (210 atoms, 25 k-points, cell with vacuum) on 16 vCPUs, summing to 98 min.", "r²SCAN single point, 4 runs (42 atoms): from 50 s (3×3×3 k-mesh) to 2.1 min (30 k-points) on 4 vCPUs (Intel Xeon), summing to 5.9 min.", "r²SCAN single point (252 atoms, 18 k-points, cell with vacuum): 15 min on 32 vCPUs (Intel Xeon).", "r²SCAN relaxation in a fixed cell, 2 runs (6 k-points, cell with vacuum): 48 s (84 atoms, 9 steps) and 4.2 min (126 atoms, 10 steps) on 16 vCPUs.", "r²SCAN single point with band energies (126 atoms, 9 k-points, bands at 17 k-points, cell with vacuum): 2.8 min on 16 vCPUs (AMD EPYC).", "r²SCAN single point with band energies, 2 runs (42 atoms, bands at 1 k-point): 29 s (12 k-points) and 49 s (3×3×3 k-mesh) on 4 vCPUs (Intel Xeon).", "HSE06 single point with band energies (42 atoms, 12 k-points, bands at 1 k-point): 43 s on 16 vCPUs (AMD EPYC).", "Together these used 46 vCPU-hours.", "These runs were for 6 cuts of its faces together."]}}